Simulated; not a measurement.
{"series": "Local modes of Al_Ga–H_i in wurtzite GaN, by charge", "what_changes": "the charge", "about": "These values are gathered from the members' own records, and the series may have further members that aren't given here. A pair of members is compared in the methods that have both. The methods disagree on it if two put it in opposite orders, each by more than any stated margin, and it's otherwise too close to tell if one is within that margin. Signs are counted likewise. A percentage is null where the mean size is within the margin. Agreement between methods doesn't show that they're right.", "quantities": [{"quantity": "the harmonic wavenumber of the highest local vibrational mode of the defect's light atoms and their neighbours, in cm⁻¹", "methods_and_checks": ["Plane-wave PAW DFT in VASP, by finite displacements, in cells of 64 to 224 sites. Each method relaxes the defect itself, on one fixed lattice. A mode counts as local only outside the host's phonon bands, so a defect with none may still vibrate faster than one whose mode lies in a gap between them. Another method's value is for the mode that is highest in r²SCAN, though it may not be that method's own highest. It's r²SCAN's value times their ratio, which may be from a smaller cell or fewer k-points. A small v is a vacancy. For modes of H, r²SCAN passed a check against 43 measured lines, mostly stretches, in Si, Ge, III–V and II–VI compounds and oxides. Taking the anharmonic fundamental where one is given, it was 3.3% off on average and 12% at worst, and its changes between defects in one host were 15% off, with the right sign in all 61 that were over 3%. Ten of those stretches have only a harmonic value, which was 5% too high on average. With the same anharmonic shifts, HSE06 was about 4% off (mostly too high), PBEsol 6% (mostly too low) and RPBE 3%."], "members": [{"member": "-1", "note": "In r²SCAN it lies 110% above the host's phonon bands. The light atom with the largest share is H (97%), which is nearest to Al at 1.76 Å and Ga at 1.83 Å.", "r²SCAN": 1555.0, "HSE06": 1551.0, "PBEsol": 1490.0, "RPBE": 1515.0}, {"member": "+1", "note": "In r²SCAN it lies 378% above the host's phonon bands. The light atom with the largest share is H (94%), which is nearest to N at 1.01 Å and Ga at 1.92 Å.", "r²SCAN": 3549.0, "HSE06": 3637.0, "PBEsol": 3441.0, "RPBE": 3516.0}], "agreement": {"margin": 10.0, "all methods": {"on_each_member's_sign": {"agree": 2, "disagree": 0}, "on_each_pair's_order": {"agree": 1, "disagree": 0}}, "HSE06 against r²SCAN": {"on_each_member's_sign": {"agree": 2, "disagree": 0}, "on_each_pair's_order": {"agree": 1, "disagree": 0}, "mean_difference": 42.0, "mean_absolute_difference_as_percent_of_the_mean_size": 1.8, "mean_absolute_difference_in_changes_between_members_as_percent_of_their_mean_size": 4.6}, "PBEsol against r²SCAN": {"on_each_member's_sign": {"agree": 2, "disagree": 0}, "on_each_pair's_order": {"agree": 1, "disagree": 0}, "mean_difference": -86.5, "mean_absolute_difference_as_percent_of_the_mean_size": 3.4, "mean_absolute_difference_in_changes_between_members_as_percent_of_their_mean_size": 2.2}, "RPBE against r²SCAN": {"on_each_member's_sign": {"agree": 2, "disagree": 0}, "on_each_pair's_order": {"agree": 1, "disagree": 0}, "mean_difference": -36.5, "mean_absolute_difference_as_percent_of_the_mean_size": 1.4, "mean_absolute_difference_in_changes_between_members_as_percent_of_their_mean_size": 0.4}}}]}